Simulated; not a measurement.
{"material": "P4₂/nmc ZrO₂(101) on I4₁/amd TaBO₄(100)", "family": "junctions of semiconductors and insulators", "design": {"substrate": "TaBO4", "film": "ZrO2 P4_2/nmc", "fit": 1}, "method": "One abrupt interface between two stoichiometric slabs in vacuum, at 0 K, with the film strained to the substrate. Indices are on the axes of each space group's standard setting. Each crystal was relaxed beforehand in r²SCAN+rVV10 in VASP. The learned potential PET-MAD ranked its faces and endings, and with D3 chose the arrangement, and but for magnetic metals and some other magnets set the film's thinning and inner displacements and each slab's far face, which DFT holds as they are. r²SCAN+rVV10 in our DFT code (PAW, 480 eV, dipole correction) relaxed up to 6 Å on each side of the interface, and the same atoms of each slab alone, for up to three pairs of endings. The values are those of the pair with the highest work of separation less the cost of its two cuts, which is the potential's less what the bare slabs gain in DFT. Band edges are those of the unstrained bulk crystals in HSE06, plus any spin–orbit shift from r²SCAN in VASP, lined up by the atoms' potentials in each slab's middle, and followed to the interface along any field there.", "check_against_measurements": {"summary": "The valence offsets were compared with published measurements on 103 pairs, whatever face was measured, and the conduction offsets on 40, many of them derived from measured gaps. They were 0.91 and 0.93 eV off (root mean square). Half of the valence offsets were within 0.38 eV, but 19 missed by over 1 eV, and the worst by 3.9 eV. Sorted afterwards, those with a face that is said to be made neutral by a partly filled plane, or with a warning of a field, did no better than predicting no change, and those with a gap of over 6 eV were about 1.2 eV off. The work and the dipole are unchecked. About a fifth of the library was added after this comparison: most of its magnets, ordered alloys and semimetals, every crystal of over 24 atoms, and those with Pr, Nd or a noble gas.", "properties": {"valence offset": {"bar": "missed, with a mean error in a change of 0.92 eV, against a bar of 0.35 and 1.76 for predicting no change", "least_change_taken_as_resolved": "0.95 eV"}, "conduction offset": {"bar": "missed, with a mean error in a change of 0.70 eV, against a bar of 0.35 and 1.42 for predicting no change", "least_change_taken_as_resolved": "0.95 eV"}}}, "warnings": ["Nothing tests how far the two crystals would react in time, or whether this interface could be grown. Other faces, endings or oxygen contents can give very different values."], "caution": "Some of these results are doubtful; see the notes after them.", "substrate": {"formula": "TaBO4", "space_group": "I4_1/amd", "lattice_lengths_A": [6.203, 6.203, 5.486], "face": "(100)", "cells_in_the_ending": 1, "outer_planes_before_relaxing": "O₂, Ta₂B₂O₄ at 1.1 Å, O₂ at 2.2 Å", "on_the_relaxed_bare_face": "each element's outermost atom lies at a depth of 0.0 Å for O, 1.0 Å for B and 1.1 Å for Ta", "hse06_gap_eV": 5.29, "r2scan_rvv10_gap_without_spin_orbit_coupling_eV": 4.11, "spin_orbit_coupling_included": true, "bare_ionisation_energy_eV": 9.01, "bare_electron_affinity_eV": 3.71}, "film": {"formula": "ZrO2", "space_group": "P4_2/nmc", "lattice_lengths_A": [3.596, 3.596, 5.201], "face": "(101)", "cells_in_the_ending": 1, "outer_planes_before_relaxing": "O₂, Zr₂ at 0.9 Å, O₂ at 1.6 Å, O₂ at 3.1 Å", "on_the_relaxed_bare_face": "each element's outermost atom lies at a depth of 0.0 Å for O and 0.9 Å for Zr", "note": "The lattice lengths are the unstrained crystal's, and the bare levels the strained film's.", "hse06_gap_eV": 5.69, "r2scan_rvv10_gap_without_spin_orbit_coupling_eV": 4.58, "spin_orbit_coupling_included": true, "bare_ionisation_energy_eV": 8.25, "bare_electron_affinity_eV": 2.55}, "fit": "3 cells of ZrO₂(101) on 2 of TaBO₄(100), with [10-1] along [010], in 68.1 Å² and 270 atoms; the film is strained by +1.7% and −1.9% in the plane and +0.4% along its normal", "values": {"valence_offset_eV": -0.41, "conduction_offset_eV": -0.01, "work_of_separation_J_per_m2": 1.74, "shortest_distance_across_A": 1.89, "interface_dipole_eV": -1.17, "alignment": "between types I and II, as the two conduction edges are nearly level"}, "standard_errors": {}, "definitions": {"valence_offset_eV": "The film's valence edge less the substrate's.", "conduction_offset_eV": "The film's conduction edge less the substrate's.", "work_of_separation_J_per_m2": "The energy to part the interface into two relaxed slabs, with the film still strained.", "shortest_distance_across_A": "The shortest distance between an atom of the substrate and one of the film.", "interface_dipole_eV": "How far joining raises the film's levels against the substrate's, from where a common vacuum level puts them."}, "search": ["the learned potential PET-MAD, with D3's dispersion, relaxed 32 placings, and has a work of separation of 1.70 J/m² for this one", "TaBO₄ ends, before relaxing and in one cell of its face, in O₂, Ta₂B₂O₄ at 1.1 Å, O₂ at 2.2 Å", "ZrO₂ ends, before relaxing and in one cell of its face, in O₂, Zr₂ at 0.9 Å, O₂ at 1.6 Å, O₂ at 3.1 Å"], "other_endings": [], "bonding": "shortest distance across 1.89 Å (O–Ta, the film's atom first); contacts within 1.17 times their covalent radii and 0.7 Å of both atoms' shortest: O–Ta 5.9 per nm² at 1.89–2.24 Å, Zr–O 5.9 per nm² at 2.12–2.20 Å", "structure": {"cell_A": [[0.0, 6.203, 0.0], [-10.973, 0.0, 0.0], [0.0, 0.0, 51.84]], "symbols": "O O Ta Ta B B O O O O O O O O Ta Ta B B O O O O O O O O Ta Ta B B O O O O O O O O Ta Ta B B O O O O O O O O Ta Ta B B O O O O O O O O Ta Ta B B O O O O O O O O Ta Ta B B O O O O O O O O Ta Ta B B O O O O O O O O Ta Ta B B O O O O O O O O Ta Ta B B O O O O O O O O Ta Ta B B O O O O O O O O Ta Ta B B O O O O O O O O Zr Zr O O O O Zr Zr O O O O Zr Zr O O O O Zr Zr O O O O Zr Zr O O O O Zr Zr O O O O Zr Zr O O O O Zr Zr O O O O Zr Zr O O O O Zr Zr O O O O Zr Zr O O O O Zr Zr O O O O Zr Zr O O O O Zr Zr O O O O Zr Zr O O O O Zr Zr O O O O Zr Zr O O O O Zr Zr O O O O Zr Zr O O O O Zr Zr O O O O Zr Zr O O", "substrate_atoms": 144, "positions_from_the_learned_potential_A": [[-1.08, 3.1, 6.72], [-0.29, 0.0, 6.72], [-4.2, 6.2, 7.85], [-2.65, 3.1, 7.85], [-5.51, 3.1, 7.68], [-1.35, 6.2, 7.68], [-4.49, 2.02, 7.67], [-2.37, 1.08, 7.67], [-4.49, 4.18, 7.67], [-2.37, 5.12, 7.67], [-0.46, 6.2, 8.95], [-0.91, 3.1, 8.95], [-3.72, 6.2, 9.81], [-3.14, 3.1, 9.81], [-1.36, 3.1, 10.92], [-5.5, 6.2, 10.92], [-2.75, 6.2, 10.93], [-4.11, 3.1, 10.93], [-1.79, 5.09, 10.93], [-5.06, 4.21, 10.93], [-1.79, 1.11, 10.93], [-5.06, 1.99, 10.93], [-3.15, 3.1, 12.03], [-3.7, 0.0, 12.03], [-0.96, 3.1, 12.91], [-0.41, 0.0, 12.91], [-4.11, 0.0, 14.02], [-2.74, 3.1, 14.02], [-5.49, 3.1, 14.02], [-1.37, 0.0, 14.02], [-4.53, 1.99, 14.02], [-2.33, 1.11, 14.02], [-4.53, 4.21, 14.02], [-2.33, 5.09, 14.02], [-0.41, 0.0, 15.14], [-0.96, 3.1, 15.14], [-3.7, 0.0, 16.02], [-3.15, 3.1, 16.02], [-1.37, 3.1, 17.13], [-5.49, 0.0, 17.13], [-2.74, 0.0, 17.13], [-4.11, 3.1, 17.13], [-1.78, 5.09, 17.13], [-5.08, 4.21, 17.13], [-1.78, 1.11, 17.13], [-5.08, 1.99, 17.13], [-3.15, 3.1, 18.24], [-3.7, 0.0, 18.24], [-0.96, 3.1, 19.12], [-0.41, 0.0, 19.12], [-4.11, 6.2, 20.23], [-2.75, 3.1, 20.24], [-5.49, 3.1, 20.24], [-1.37, 0.0, 20.23], [-4.53, 1.99, 20.23], [-2.34, 1.11, 20.21], [-4.52, 4.21, 20.22], [-2.33, 5.09, 20.23], [-0.43, 0.03, 21.33], [-0.99, 3.07, 21.33], [-3.68, 0.04, 22.24], [-3.17, 3.13, 22.23], [-1.38, 3.17, 23.35], [-5.46, 0.04, 23.33], [-2.75, 0.07, 23.4], [-4.11, 3.13, 23.38], [-1.8, 5.15, 23.37], [-5.1, 4.22, 23.48], [-1.75, 1.15, 23.46], [-5.07, 2.04, 23.39], [-3.1, 3.2, 24.44], [-3.75, 0.14, 24.46], [-6.57, 3.1, 6.72], [-5.78, 0.0, 6.72], [-9.69, 6.2, 7.85], [-8.14, 3.1, 7.85], [-0.02, 3.1, 7.68], [-6.83, 6.2, 7.68], [-9.97, 2.02, 7.67], [-7.85, 1.08, 7.67], [-9.98, 4.18, 7.67], [-7.85, 5.12, 7.67], [-5.95, 6.2, 8.95], [-6.4, 3.1, 8.95], [-9.2, 6.2, 9.81], [-8.63, 3.1, 9.81], [-6.85, 3.1, 10.92], [-0.01, 6.2, 10.92], [-8.23, 6.2, 10.93], [-9.6, 3.1, 10.93], [-7.28, 5.09, 10.93], [-10.55, 4.21, 10.93], [-7.28, 1.11, 10.93], [-10.55, 1.99, 10.93], [-8.64, 3.1, 12.03], [-9.19, 0.0, 12.03], [-6.45, 3.1, 12.91], [-5.9, 0.0, 12.91], [-9.6, 0.0, 14.02], [-8.23, 3.1, 14.02], [0.0, 3.1, 14.02], [-6.86, 0.0, 14.02], [-10.01, 1.99, 14.02], [-7.82, 1.11, 14.02], [-10.01, 4.21, 14.02], [-7.82, 5.09, 14.02], [-5.9, 0.0, 15.14], [-6.45, 3.1, 15.14], [-9.19, 0.0, 16.02], [-8.64, 3.1, 16.02], [-6.86, 3.1, 17.13], [0.0, 0.0, 17.13], [-8.23, 0.0, 17.13], [-9.6, 3.1, 17.13], [-7.27, 5.09, 17.13], [-10.56, 4.21, 17.13], [-7.27, 1.11, 17.13], [-10.56, 1.99, 17.13], [-8.64, 3.1, 18.24], [-9.19, 0.0, 18.24], [-6.45, 3.1, 19.12], [-5.9, 0.0, 19.12], [-9.61, 0.0, 20.24], [-8.22, 3.1, 20.24], [-0.01, 3.1, 20.24], [-6.85, 6.2, 20.23], [-10.01, 2.0, 20.23], [-7.81, 1.11, 20.24], [-10.02, 4.21, 20.25], [-7.82, 5.1, 20.23], [-5.86, 6.17, 21.32], [-6.44, 3.12, 21.34], [-9.19, 0.03, 22.23], [-8.65, 3.09, 22.24], [-6.92, 3.13, 23.36], [-10.92, 0.06, 23.35], [-8.16, 0.06, 23.28], [-9.66, 3.21, 23.3], [-7.25, 5.1, 23.24], [-10.63, 4.26, 23.12], [-7.19, 1.14, 23.13], [-10.58, 2.05, 23.35], [-8.92, 3.41, 24.49], [-8.84, 0.23, 24.5], [-0.87, 5.62, 45.12], [-9.75, 2.21, 44.84], [-9.59, 4.36, 44.14], [-0.64, 1.23, 44.22], [-0.54, 3.58, 43.53], [-9.91, 0.03, 43.31], [-0.73, 1.41, 42.16], [-9.7, 4.11, 41.86], [-9.73, 0.14, 41.26], [-0.55, 3.27, 41.26], [-0.6, 5.52, 40.66], [-9.82, 2.01, 40.38], [-0.63, 3.39, 39.19], [-9.77, 6.08, 38.9], [-9.77, 2.12, 38.31], [-0.63, 5.26, 38.29], [-0.63, 1.3, 37.71], [-9.77, 4.0, 37.42], [-0.63, 5.39, 36.22], [-9.77, 1.89, 35.93], [-9.77, 4.13, 35.35], [-0.63, 1.06, 35.32], [-0.63, 3.3, 34.74], [-9.77, 6.0, 34.45], [-0.63, 1.19, 33.25], [-9.77, 3.89, 32.96], [-9.77, 6.14, 32.38], [-0.63, 3.07, 32.35], [-0.63, 5.31, 31.77], [-9.77, 1.8, 31.48], [-0.6, 3.19, 30.28], [-9.78, 5.8, 30.05], [-9.72, 1.91, 29.46], [-0.65, 5.07, 29.47], [-0.6, 1.13, 28.79], [-9.55, 3.64, 28.43], [-0.14, 5.22, 27.5], [-9.72, 1.81, 26.69], [-9.97, 3.93, 26.32], [-0.72, 0.83, 26.66], [-0.82, 3.19, 25.49], [-0.05, 5.84, 25.18], [-4.52, 5.62, 45.12], [-2.43, 2.21, 44.84], [-2.27, 4.36, 44.14], [-4.3, 1.23, 44.22], [-4.2, 3.58, 43.53], [-2.59, 0.03, 43.31], [-4.39, 1.41, 42.16], [-2.39, 4.11, 41.86], [-2.42, 0.14, 41.26], [-4.21, 3.27, 41.26], [-4.26, 5.52, 40.66], [-2.51, 2.01, 40.38], [-4.29, 3.39, 39.19], [-2.46, 6.08, 38.9], [-2.46, 2.12, 38.31], [-4.29, 5.26, 38.29], [-4.29, 1.3, 37.71], [-2.46, 4.0, 37.42], [-4.29, 5.39, 36.22], [-2.46, 1.89, 35.93], [-2.46, 4.13, 35.35], [-4.29, 1.06, 35.32], [-4.29, 3.3, 34.74], [-2.46, 6.0, 34.45], [-4.29, 1.19, 33.25], [-2.46, 3.89, 32.96], [-2.46, 6.14, 32.38], [-4.29, 3.07, 32.35], [-4.29, 5.31, 31.77], [-2.46, 1.8, 31.48], [-4.34, 3.22, 30.23], [-2.41, 5.95, 30.09], [-2.46, 2.04, 29.42], [-4.18, 5.13, 29.47], [-4.19, 1.08, 28.86], [-2.43, 3.95, 28.58], [-4.49, 5.12, 27.39], [-2.41, 1.91, 27.16], [-2.74, 3.86, 26.44], [-4.21, 0.82, 26.5], [-4.55, 2.88, 26.39], [-2.38, 5.84, 26.44], [-8.18, 5.62, 45.12], [-6.09, 2.21, 44.84], [-5.93, 4.36, 44.14], [-7.95, 1.23, 44.22], [-7.85, 3.58, 43.53], [-6.25, 0.03, 43.31], [-8.04, 1.41, 42.16], [-6.04, 4.11, 41.86], [-6.07, 0.14, 41.26], [-7.86, 3.27, 41.26], [-7.92, 5.52, 40.66], [-6.17, 2.01, 40.38], [-7.94, 3.39, 39.19], [-6.12, 6.08, 38.9], [-6.12, 2.12, 38.31], [-7.94, 5.26, 38.29], [-7.94, 1.3, 37.71], [-6.12, 4.0, 37.42], [-7.94, 5.39, 36.22], [-6.12, 1.89, 35.93], [-6.12, 4.13, 35.35], [-7.94, 1.06, 35.32], [-7.94, 3.3, 34.74], [-6.12, 6.0, 34.45], [-7.94, 1.19, 33.25], [-6.12, 3.89, 32.96], [-6.12, 6.14, 32.38], [-7.94, 3.07, 32.35], [-7.94, 5.31, 31.77], [-6.12, 1.8, 31.48], [-7.96, 3.13, 30.31], [-6.13, 5.81, 29.92], [-6.17, 1.82, 29.33], [-8.01, 4.97, 29.28], [-8.08, 0.96, 28.74], [-6.54, 3.63, 28.34], [-8.12, 5.12, 26.89], [-6.14, 1.06, 27.36], [-6.12, 4.21, 26.47], [-7.86, 0.9, 26.27], [-6.84, 2.7, 25.31], [-6.03, 6.05, 25.29]], "relaxed_positions_A": [[-1.08, 3.1, 6.72], [-0.29, 0.0, 6.72], [-4.2, 6.2, 7.85], [-2.65, 3.1, 7.85], [-5.51, 3.1, 7.68], [-1.35, 6.2, 7.68], [-4.49, 2.02, 7.67], [-2.37, 1.08, 7.67], [-4.49, 4.18, 7.67], [-2.37, 5.12, 7.67], [-0.46, 6.2, 8.95], [-0.91, 3.1, 8.95], [-3.72, 6.2, 9.81], [-3.14, 3.1, 9.81], [-1.36, 3.1, 10.92], [-5.5, 6.2, 10.92], [-2.75, 6.2, 10.93], [-4.11, 3.1, 10.93], [-1.79, 5.09, 10.93], [-5.06, 4.21, 10.93], [-1.79, 1.11, 10.93], [-5.06, 1.99, 10.93], [-3.15, 3.1, 12.03], [-3.7, 0.0, 12.03], [-0.96, 3.1, 12.91], [-0.41, 0.0, 12.91], [-4.11, 0.0, 14.02], [-2.74, 3.1, 14.02], [-5.49, 3.1, 14.02], [-1.37, 0.0, 14.02], [-4.53, 1.99, 14.02], [-2.33, 1.11, 14.02], [-4.53, 4.21, 14.02], [-2.33, 5.09, 14.02], [-0.41, 0.0, 15.14], [-0.96, 3.1, 15.14], [-3.7, 0.0, 16.02], [-3.15, 3.1, 16.02], [-1.37, 3.1, 17.13], [-5.49, 0.0, 17.13], [-2.74, 0.0, 17.13], [-4.11, 3.1, 17.13], [-1.78, 5.09, 17.13], [-5.08, 4.21, 17.13], [-1.78, 1.11, 17.13], [-5.08, 1.99, 17.13], [-3.15, 3.1, 18.24], [-3.7, 0.0, 18.24], [-0.96, 3.1, 19.12], [-0.41, 0.0, 19.12], [-4.11, 6.2, 20.22], [-2.75, 3.1, 20.23], [-5.49, 3.1, 20.24], [-1.37, 0.0, 20.23], [-4.53, 1.99, 20.24], [-2.34, 1.11, 20.21], [-4.52, 4.21, 20.22], [-2.33, 5.09, 20.23], [-0.43, 0.03, 21.33], [-0.99, 3.07, 21.34], [-3.68, 0.03, 22.24], [-3.17, 3.12, 22.23], [-1.38, 3.17, 23.33], [-5.45, 0.03, 23.32], [-2.75, 0.06, 23.4], [-4.1, 3.13, 23.39], [-1.8, 5.14, 23.36], [-5.1, 4.21, 23.48], [-1.75, 1.15, 23.46], [-5.07, 2.03, 23.39], [-3.09, 3.19, 24.44], [-3.74, 0.12, 24.47], [-6.57, 3.1, 6.72], [-5.78, 0.0, 6.72], [-9.69, 6.2, 7.85], [-8.14, 3.1, 7.85], [-0.02, 3.1, 7.68], [-6.83, 6.2, 7.68], [-9.97, 2.02, 7.67], [-7.85, 1.08, 7.67], [-9.98, 4.18, 7.67], [-7.85, 5.12, 7.67], [-5.95, 6.2, 8.95], [-6.4, 3.1, 8.95], [-9.2, 6.2, 9.81], [-8.63, 3.1, 9.81], [-6.85, 3.1, 10.92], [-0.01, 6.2, 10.92], [-8.23, 6.2, 10.93], [-9.6, 3.1, 10.93], [-7.28, 5.09, 10.93], [-10.55, 4.21, 10.93], [-7.28, 1.11, 10.93], [-10.55, 1.99, 10.93], [-8.64, 3.1, 12.03], [-9.19, 0.0, 12.03], [-6.45, 3.1, 12.91], [-5.9, 0.0, 12.91], [-9.6, 0.0, 14.02], [-8.23, 3.1, 14.02], [0.0, 3.1, 14.02], [-6.86, 0.0, 14.02], [-10.01, 1.99, 14.02], [-7.82, 1.11, 14.02], [-10.01, 4.21, 14.02], [-7.82, 5.09, 14.02], [-5.9, 0.0, 15.14], [-6.45, 3.1, 15.14], [-9.19, 0.0, 16.02], [-8.64, 3.1, 16.02], [-6.86, 3.1, 17.13], [0.0, 0.0, 17.13], [-8.23, 0.0, 17.13], [-9.6, 3.1, 17.13], [-7.27, 5.09, 17.13], [-10.56, 4.21, 17.13], [-7.27, 1.11, 17.13], [-10.56, 1.99, 17.13], [-8.64, 3.1, 18.24], [-9.19, 0.0, 18.24], [-6.45, 3.1, 19.12], [-5.9, 0.0, 19.12], [-9.61, 0.0, 20.23], [-8.22, 3.1, 20.23], [-0.01, 3.1, 20.23], [-6.85, 6.2, 20.23], [-10.01, 2.0, 20.23], [-7.81, 1.11, 20.24], [-10.02, 4.21, 20.25], [-7.82, 5.09, 20.23], [-5.86, 6.17, 21.32], [-6.44, 3.12, 21.34], [-9.19, 0.02, 22.24], [-8.64, 3.09, 22.24], [-6.92, 3.12, 23.35], [-10.92, 0.06, 23.34], [-8.16, 0.05, 23.28], [-9.65, 3.2, 23.3], [-7.25, 5.1, 23.25], [-10.62, 4.26, 23.13], [-7.19, 1.14, 23.14], [-10.58, 2.04, 23.36], [-8.91, 3.39, 24.49], [-8.83, 0.22, 24.5], [-0.87, 5.63, 45.12], [-9.75, 2.22, 44.84], [-9.59, 4.37, 44.14], [-0.64, 1.24, 44.23], [-0.54, 3.59, 43.53], [-9.91, 0.04, 43.31], [-0.73, 1.42, 42.16], [-9.7, 4.12, 41.87], [-9.73, 0.16, 41.26], [-0.55, 3.28, 41.27], [-0.6, 5.53, 40.66], [-9.82, 2.02, 40.39], [-0.63, 3.4, 39.19], [-9.77, 6.1, 38.9], [-9.77, 2.14, 38.32], [-0.63, 5.27, 38.29], [-0.63, 1.31, 37.71], [-9.77, 4.01, 37.42], [-0.63, 5.4, 36.22], [-9.77, 1.9, 35.94], [-9.77, 4.14, 35.35], [-0.63, 1.07, 35.33], [-0.63, 3.32, 34.74], [-9.77, 6.01, 34.46], [-0.63, 1.21, 33.25], [-9.77, 3.91, 32.97], [-9.77, 6.15, 32.38], [-0.63, 3.08, 32.36], [-0.63, 5.32, 31.77], [-9.77, 1.82, 31.49], [-0.6, 3.21, 30.28], [-9.79, 5.81, 30.06], [-9.72, 1.92, 29.46], [-0.65, 5.09, 29.47], [-0.61, 1.14, 28.8], [-9.55, 3.66, 28.43], [-0.12, 5.24, 27.5], [-9.71, 1.82, 26.72], [-9.95, 3.95, 26.32], [-0.71, 0.86, 26.66], [-0.81, 3.2, 25.5], [-0.07, 5.85, 25.18], [-4.52, 5.63, 45.12], [-2.43, 2.22, 44.84], [-2.27, 4.37, 44.14], [-4.3, 1.24, 44.23], [-4.2, 3.59, 43.53], [-2.59, 0.04, 43.31], [-4.39, 1.42, 42.16], [-2.39, 4.12, 41.87], [-2.42, 0.16, 41.26], [-4.21, 3.28, 41.27], [-4.26, 5.53, 40.66], [-2.51, 2.02, 40.39], [-4.29, 3.4, 39.19], [-2.46, 6.1, 38.9], [-2.46, 2.14, 38.32], [-4.29, 5.27, 38.29], [-4.29, 1.31, 37.71], [-2.46, 4.01, 37.42], [-4.29, 5.4, 36.22], [-2.46, 1.9, 35.94], [-2.46, 4.14, 35.35], [-4.29, 1.07, 35.33], [-4.29, 3.32, 34.74], [-2.46, 6.01, 34.46], [-4.29, 1.21, 33.25], [-2.46, 3.91, 32.97], [-2.46, 6.15, 32.38], [-4.29, 3.08, 32.36], [-4.29, 5.32, 31.77], [-2.46, 1.82, 31.49], [-4.33, 3.23, 30.23], [-2.41, 5.96, 30.1], [-2.46, 2.06, 29.42], [-4.19, 5.15, 29.47], [-4.19, 1.08, 28.87], [-2.43, 3.97, 28.59], [-4.51, 5.14, 27.39], [-2.4, 1.94, 27.16], [-2.73, 3.87, 26.44], [-4.21, 0.84, 26.49], [-4.54, 2.9, 26.41], [-2.38, 5.86, 26.49], [-8.18, 5.63, 45.12], [-6.09, 2.22, 44.84], [-5.93, 4.37, 44.14], [-7.95, 1.24, 44.23], [-7.85, 3.59, 43.53], [-6.25, 0.04, 43.31], [-8.05, 1.42, 42.16], [-6.05, 4.12, 41.87], [-6.07, 0.16, 41.26], [-7.87, 3.28, 41.27], [-7.92, 5.53, 40.66], [-6.17, 2.02, 40.39], [-7.94, 3.4, 39.19], [-6.12, 6.1, 38.9], [-6.12, 2.14, 38.32], [-7.95, 5.27, 38.29], [-7.95, 1.31, 37.71], [-6.12, 4.01, 37.42], [-7.94, 5.4, 36.22], [-6.12, 1.9, 35.94], [-6.12, 4.14, 35.35], [-7.95, 1.07, 35.33], [-7.95, 3.32, 34.74], [-6.12, 6.01, 34.46], [-7.94, 1.21, 33.25], [-6.12, 3.91, 32.97], [-6.12, 6.15, 32.38], [-7.95, 3.08, 32.36], [-7.95, 5.32, 31.77], [-6.12, 1.82, 31.49], [-7.96, 3.14, 30.31], [-6.13, 5.82, 29.93], [-6.17, 1.83, 29.34], [-8.01, 4.99, 29.28], [-8.07, 0.96, 28.78], [-6.52, 3.65, 28.35], [-8.11, 5.14, 26.9], [-6.14, 1.08, 27.36], [-6.13, 4.23, 26.46], [-7.85, 0.93, 26.25], [-6.83, 2.7, 25.32], [-6.02, 6.06, 25.29]], "largest_force_eV_per_A": 0.07}, "notes_on_the_results": {"warnings": ["The joined cell has rearranged, moving an atom of O in ZrO₂ by 1.3 Å, and another search could end elsewhere."]}, "run_times": ["structure search with the learned potential PET-MAD and D3 (270 atoms): 870 s on 16 vCPUs (AMD EPYC).", "r²SCAN+rVV10 potentials and edges of a bulk crystal in our DFT code, 2 runs (6 to 12 atoms): 4 to 7 s each on 16 vCPUs (AMD EPYC).", "HSE06 band edges of a bulk crystal in our DFT code, 2 runs (6 to 12 atoms): 6 to 8 s each on 16 vCPUs (AMD EPYC).", "r²SCAN+rVV10 relaxation of a slab in our DFT code, 3 runs (126 to 270 atoms): 85 to 2,779 s each on 16 vCPUs (AMD EPYC, Intel Xeon).", "r²SCAN+rVV10 single point of a slab in our DFT code, 3 runs (126 to 270 atoms): 77 to 326 s each on 16 vCPUs (Intel Xeon)."]}